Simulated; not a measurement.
{"series": "Adsorption of the compounds MCp3 on hydroxylated α-Al₂O₃(0001), with 15.3 bridging OH per nm²", "what_changes": "the central atom M", "about": "These values are gathered from the members' own records, and the series may have further members that aren't given here. A pair of members is compared in the methods that have both. The methods disagree on it if two put it in opposite orders, each by more than any stated margin, and it's otherwise too close to tell if one is within that margin. Signs are counted likewise. A percentage is null where the mean size is within the margin. Agreement between methods doesn't show that they're right.", "quantities": [{"quantity": "adsorption energy, in eV", "methods_and_checks": ["Plane-wave PAW DFT, with one adsorbate in a periodic slab's cell. A learned potential proposed the poses, r²SCAN+rVV10 relaxed the best, and the other functionals took its lowest structure, which they relaxed again on metals and left as it was elsewhere, so another form may be lower in them. Each value is for the lowest structure found in which the adsorbate stays whole, counted from the clean slab and the free adsorbate, and is negative for binding. A member that reacted in every start, or in effect in its lowest structure, is missing. Reactions weren't searched for and no barrier was calculated, so a member with no remark on a lower product may be only metastable too. Members can also differ in their cell, as each one's coverage shows, and unlike surfaces in their slab's thickness and in how fully they're ended."], "members": [{"member": "ScCp3", "note": "0.7 per nm²; no bond to the surface; its class is unchecked against measurements", "r²SCAN+rVV10": -0.86, "rev-vdW-DF2": -0.74, "RPBE-D3": -0.9, "HSE06-D3": -1.0, "ωB97M-V": -0.95}, {"member": "YCp3", "note": "0.7 per nm²; no bond to the surface; its class is unchecked against measurements", "r²SCAN+rVV10": -0.93, "rev-vdW-DF2": -0.8, "RPBE-D3": -0.99, "HSE06-D3": -1.11, "ωB97M-V": -1.02}], "agreement": {"margin": 0.05, "all methods": {"on_each_member's_sign": {"agree": 2, "disagree": 0}, "on_each_pair's_order": {"agree": 1, "disagree": 0}}, "rev-vdW-DF2 against r²SCAN+rVV10": {"on_each_member's_sign": {"agree": 2, "disagree": 0}, "on_each_pair's_order": {"agree": 1, "disagree": 0}, "mean_difference": 0.125, "mean_absolute_difference_as_percent_of_the_mean_size": 14.0, "mean_absolute_difference_in_changes_between_members_as_percent_of_their_mean_size": 14.3}, "RPBE-D3 against r²SCAN+rVV10": {"on_each_member's_sign": {"agree": 2, "disagree": 0}, "on_each_pair's_order": {"agree": 1, "disagree": 0}, "mean_difference": -0.05, "mean_absolute_difference_as_percent_of_the_mean_size": 5.6, "mean_absolute_difference_in_changes_between_members_as_percent_of_their_mean_size": 28.6}, "HSE06-D3 against r²SCAN+rVV10": {"on_each_member's_sign": {"agree": 2, "disagree": 0}, "on_each_pair's_order": {"agree": 1, "disagree": 0}, "mean_difference": -0.16, "mean_absolute_difference_as_percent_of_the_mean_size": 17.9, "mean_absolute_difference_in_changes_between_members_as_percent_of_their_mean_size": 57.1}, "ωB97M-V against r²SCAN+rVV10": {"on_each_member's_sign": {"agree": 2, "disagree": 0}, "on_each_pair's_order": {"agree": 1, "disagree": 0}, "mean_difference": -0.09, "mean_absolute_difference_as_percent_of_the_mean_size": 10.1, "mean_absolute_difference_in_changes_between_members_as_percent_of_their_mean_size": 0.0}}}]}